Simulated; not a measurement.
{"reaction": "CoCp(CO) + SiH2Cl2 → CoH(SiHCl2)Cp(CO)", "what": "Oxidative addition in the gas: the metal inserts into the Si–H bond of SiH2Cl2.", "abbreviations": {"Cp": "cyclopentadienyl, C5H5"}, "about": "One reaction of two uncharged molecules in the gas. The first is a precursor for atomic layer or chemical vapour deposition, a fragment of one or the product of its earlier exchanges, and the other a co-reactant, etchant, by-product or radical that it may meet. Such reactions run where doses overlap, and are only analogues of those on a surface. The reaction was listed by rule, so the same pair may react faster in another way, and its molecules may never have been made. Each is taken as a monomer, though some, such as BH3 and many of Al's, dimerise. Formulas show which atoms are joined, and no multiple bonds.", "method": {"program": "PySCF 2.15.1, in Gaussian basis sets with density fitting. Elements beyond Kr have scalar-relativistic core potentials, and lighter ones no relativity.", "search": "The learned potential OrbMol-v2 searched each molecule's shapes, conformers and spins. It sought the path from random guesses with the bonds half made, and by drawing the free molecules together, and followed each saddle down on both sides. Isomers of one complex are taken to interconvert freely.", "structures": "The lowest few forms of each molecule and the lowest path's saddles were relaxed in ωB97X-D3(BJ), in def2-TZVP with def2-SVP on C and H. So were that path's intermediates, and the reactants' complex and the deepest one where the potential binds them by over 34 kJ/mol, in one whole spin. That functional also gave the harmonic vibrations (by finite differences), the dipoles, the Mayer bond orders and the Hirshfeld charges, whose free atoms are spherical, spin-restricted Hartree–Fock ones.", "energies": "Single points on those structures in def2-TZVPD, with no counterpoise correction. ωB97M-V is the main method, and each molecule has the spin that is lowest in it. Open shells are unrestricted, and so is a singlet saddle, pair's complex or molecule with a partly filled d shell, where ωB97X-D3(BJ) finds that lower. Those states were tested for stability only in that functional, from which the others start. The d⁰ molecules of Cr, Ru and Os were tested too, unless a doubt says otherwise, but are taken as open shells only where all four functionals prefer that by 8 kJ/mol or more, since exact exchange favours it. Other singlet molecules are restricted and untested. r²SCAN has no exact exchange, and usually puts barriers too low. Spin–orbit coupling is left out, but for the levels of free O, OH and halogen atoms, which are from separate first-order PBE0 runs in our DFT code.", "thermal_terms": "Ideal gases at 1 bar, of rigid rotors with unscaled harmonic vibrations, each in one conformer. The entropy of modes under about 100 cm⁻¹ is damped by Grimme's formula. All the methods share these terms.", "rates": "Transition-state theory from the free reactants over each saddle, with Eckart's tunnelling. That is in series with their meeting, as hard spheres 5 Å across, and with the products' parting, by detailed balance with such a meeting (or for a single product, with its falling apart at kT/h). They're forward rates, in the limit of high pressure, with any complex in a steady state. An error of 10 kJ/mol changes one eightfold at 300 °C. The shared entropies' error can be tenfold too, and isn't in the spread."}, "known_errors": ["Against measurements on small molecules, ωB97M-V missed three of our five marks. Its reaction enthalpies are off by 7 kJ/mol on average (8%) in 27 cases with no transition metal, which passed, and by 20 (24%) in 14 with one, which missed. Its 16 rates of abstraction are off threefold on average, which passed. Its 12 other rates are off twentyfold, and their changes between like cases by 106%, which missed. The worst are its only two of transition metals: Ti(NMe2)4 with NH3 is ten million times too slow, for no known reason, and Fe(CO)4 with H2, which changes spin, 20,000 times too fast. Its 20 activation energies are off by 7 kJ/mol (42%), which missed. In that order CCSD(T), which lacks that Ti case, is off by 6%, 16%, elevenfold, eightfold and 21%. Four more cases have no calculated rate. Nearly all the rates are of silanes and germanes, and none is of Mo, W, Ru, Rh or Ir, nor of an exchange between centres, a silylation, an addition to an oxo or a transfer of O.", "In 47 random cases with a rate, most of them small, a separate search from other random starts gave one over ten times higher in 1 (2%), by 300,000 times, and over ten times lower in 2.", "DFT refines only the potential's lowest saddle for a stage, unless that fails. "], "molecules": {"CoCp(CO)": {"spin": "triplet", "charges_e": ["Co +0.15"], "dipole_D": 1.0, "symmetry_number": 1}, "SiH2Cl2": {"spin": "singlet", "reacting_bonds": ["Si–H 1.47 Å, order 0.94"], "charges_e": ["Si +0.35"], "dipole_D": 1.23, "symmetry_number": 2}, "CoH(SiHCl2)Cp(CO)": {"spin": "singlet", "reacting_bonds": ["Co–Si 2.17 Å, order 0.83", "Co–H 1.47 Å, order 0.68"], "charges_e": ["Co -0.03"], "dipole_D": 4.25, "symmetry_number": 1}}, "the_parted_bond_in_the_product": "Si–H 2.08 Å, order 0.19", "reaction_enthalpy_at_298_K_kJ_mol": {"ωB97M-V": -91.0, "PW6B95-D3(BJ)": -82.7, "PBE0-D3(BJ)": -94.0, "r²SCAN-D4": -145.6, "range": "62.9 kJ/mol, 61% of their mean size", "signs": "agree"}, "of_which_zero_point_kJ_mol": 9.4, "reaction_entropy_at_298_K_J_mol_K": -195.0, "ωB97M-V_reaction_free_energy_at_1_bar_kJ_mol": {"100 °C": -17.7, "200 °C": 2.6, "300 °C": 22.8, "400 °C": 42.9}, "paths": [{"whole_spin": "singlet", "tries": 80, "path": "The lowest found. A lower one may exist.", "stages": [{"no_barrier": "On the potential the free reactants can fall together into the product with no barrier. ωB97X-D3(BJ) single points at 20 places on that approach, from +70 to -112 kJ/mol over those molecules in their lowest spins, show none over 4 kJ/mol, though one between two of them wouldn't show, and that functional and basis tend to bind more than ωB97M-V does."}]}, {"whole_spin": "triplet", "tries": 288, "path": "None was found, which doesn't show that the reaction is slow.", "lowest_complexes_found": [{"what": "the reactants' complex", "enthalpy_over_the_free_reactants_at_298_K_kJ_mol": {"ωB97M-V": -16.1, "PW6B95-D3(BJ)": -15.2, "PBE0-D3(BJ)": -13.5, "r²SCAN-D4": -12.1, "range": "4.0 kJ/mol, 28% of their mean size", "signs": "agree"}, "entropy_at_298_K_J_mol_K": -142.8, "parting": ["Si–H 1.47 Å, order 0.94"], "forming": ["Co–Si 3.43 Å, order 0.04", "Co–H 3.30 Å, order 0.00"], "other_bonds_between_the_two": ["Co–Cl 2.71 Å, order 0.18"], "charge_on_the_first_reactants_atoms_e": -0.09, "spin_on_them": 1.94}]}], "rates": {"whole_spin": "singlet", "no_saddle": "The methods enter only by the reaction's free energy, so their agreement says nothing of the rate's error.", "°C": [100, 200, 300, 400], "log10_rate_constant_cm3_per_molecule_and_s": {"ωB97M-V": [-9.5, -9.5, -9.5, -9.6], "PW6B95-D3(BJ)": [-9.5, -9.5, -9.6, -10.0], "PBE0-D3(BJ)": [-9.5, -9.5, -9.5, -9.6], "r²SCAN-D4": [-9.5, -9.5, -9.5, -9.4], "range": [0.0, 0.0, 0.1, 0.6]}, "ωB97M-V_log10_chance_per_collision": [0.0, 0.0, 0.0, -0.2], "ωB97M-V_limited_at_300_°C_by": "the reactants' meeting, so this is only a ceiling, and the need to line up can make the real rate far lower"}, "doubts": ["A single product has to lose its energy in collisions, so at a reactor's low pressure the rate can be far lower, or the product may fall apart in another way.", "Some of these results are doubtful; see the notes after them."], "notes_on_the_results": {"doubts": ["The rate is the singlet path's, which the reactants in their lowest spins can reach only by a change of spin. That crossing wasn't calculated, and can make it far slower."]}, "run_times": ["search over shapes, conformers and spins, with the learned potential OrbMol-v2, 3 runs (5 to 18 atoms): 13 to 133 s each on 4 vCPUs (AMD EPYC, Intel Xeon).", "ωB97X-D3(BJ) relaxations and vibrations, and single points in four functionals, in PySCF (13 atoms): 1,400 s on 8 vCPUs (AMD EPYC).", "ωB97X-D3(BJ) relaxations and vibrations, and single points in four functionals, in PySCF (5 atoms): 66 s on 4 vCPUs (AMD EPYC).", "ωB97X-D3(BJ) relaxations and vibrations, and single points in four functionals, in PySCF (18 atoms): 1,977 s on 16 vCPUs (Intel Xeon).", "search for a reaction's path, with the learned potential OrbMol-v2, 3 runs (18 atoms): 433 to 1,545 s each on 16 vCPUs (AMD EPYC, Intel Xeon).", "ωB97X-D3(BJ) single points along a path, in PySCF (18 atoms): 1,329 s on 16 vCPUs (AMD EPYC).", "ωB97X-D3(BJ) relaxation of a complex, its vibrations, and single points in four functionals, in PySCF (18 atoms): 3,095 s on 16 vCPUs (Intel Xeon)."]}